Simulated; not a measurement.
{"material": "P6₃/mmc Mg(0001) on P6₃22 SrTa₄O₁₁(10-12)", "family": "metals on semiconductors and insulators", "design": {"substrate": "SrTa4O11", "film": "Mg", "fit": 1}, "method": "One abrupt interface between two stoichiometric slabs in vacuum, at 0 K, with the film strained to the substrate. Indices are on the axes of each space group's standard setting. Each crystal was relaxed beforehand in r²SCAN+rVV10 in VASP. The learned potential PET-MAD ranked its faces and endings, and with D3 chose the arrangement, and but for magnetic metals and some other magnets set the film's thinning and inner displacements and each slab's far face, which DFT holds as they are. r²SCAN+rVV10 in our DFT code (PAW, 480 eV, dipole correction) relaxed up to 6 Å on each side of the interface, and the same atoms of each slab alone, for up to three pairs of endings. The values are those of the pair with the highest work of separation less the cost of its two cuts, which is the potential's less what the bare slabs gain in DFT. Band edges are those of the unstrained bulk crystals in HSE06, plus any spin–orbit shift from r²SCAN in VASP, lined up by the atoms' potentials in each slab's middle, and followed to the interface along any field there.", "check_against_measurements": {"summary": "The barriers were compared with published measurements on 249 pairs, whatever face was measured and with a pair's two barriers related by its measured gap, and were 0.45 eV off for electrons and 0.53 for holes (root mean square), with the largest misses on wide gaps. Their differences between two substrates under one metal beat predicting none, though for electrons only narrowly without the gaps of over 5 eV, but those between two metals on one substrate didn't: they were 0.44 eV off against 0.38, though 70% of those measured at 0.2 eV or more had the right sign. The works were compared with those of 62 pairs, mostly from liquid drops on ceramics or glass and then raised by 28% (the median by which the solid metals' calculated surface energies exceed their liquids' measured surface tensions), and were 0.76 J/m² too high on average, most of all on nitrides, SiC and diamond, and their differences were worse than predicting none (1.04 against 0.54 J/m²). The dipole is unchecked. Where two metals' barriers were calculated to differ by 0.65 eV or more, the measured difference was typically a third of that, so a ranking of metals is the calculation's, and may not hold in real contacts. The 25 electron barriers that were calculated at 0.6 eV or less, with 1.5 eV or more for holes, were 0.5 eV too low on average. About a fifth of the library was added after this comparison: most of its magnets, ordered alloys and semimetals, every crystal of over 24 atoms, and those with Pr, Nd or a noble gas. Eleven electron barriers with those metals, seven of them Cr's, were then 0.77 eV off, or 0.43 without Cr on BN, which was 2.2 eV too low. Three more were stopped unfinished.", "properties": {"electron barrier": {"bar": "missed, with an error in a change of substrate of 0.63 eV, against a bar of 0.40 and 1.31 for predicting no change", "least_change_taken_as_resolved": "0.65 eV"}, "hole barrier": {"bar": "missed, with an error in a change of substrate of 0.80 eV, against a bar of 0.40 and 1.71 for predicting no change", "least_change_taken_as_resolved": "0.8 eV"}}, "failed": {"a barrier's change between two metals on one substrate": "an error of 0.44 eV, against a bar of 0.40 and 0.38 for predicting no change", "work of separation": "an error in a change of 1.04 J/m², against a bar of 0.45 and 0.54 for predicting no change"}}, "known_limit": "Against measurements of liquid metals on crystals with a gap, this method's works of separation did worse than predicting no change. They are those of ideal, clean faces, and can be many times the measured ones, above all on diamond, SiC and nitrides.", "warnings": ["Only those faces of SrTa₄O₁₁ that have small cells were tried, so it may have one of lower energy.", "Nothing tests how far the two crystals would react in time, or whether this interface could be grown. Other faces, endings or oxygen contents can give very different values."], "caution": "Some of these results are doubtful; see the notes after them.", "substrate": {"formula": "SrTa4O11", "space_group": "P6_322", "lattice_lengths_A": [6.243, 6.243, 12.349], "face": "(10-12)", "cells_in_the_ending": 1, "outer_planes_before_relaxing": "O, Ta₂O₂ at 1.2 Å, O₅ at 1.7 Å, SrTaO at 2.1 Å (the cut goes through a plane of Ta₂O₄, and leaves it partly filled, with O)", "on_the_relaxed_bare_face": "each element's outermost atom lies at a depth of 0.0 Å for O, 1.6 Å for Ta and 2.1 Å for Sr", "hse06_gap_eV": 4.91, "r2scan_rvv10_gap_without_spin_orbit_coupling_eV": 4.09, "spin_orbit_coupling_included": true, "bare_ionisation_energy_eV": 8.6, "bare_electron_affinity_eV": 3.69}, "film": {"formula": "Mg", "space_group": "P6_3/mmc", "lattice_lengths_A": [3.142, 3.142, 5.236], "face": "(0001)", "cells_in_the_ending": 1, "outer_planes_before_relaxing": "Mg, Mg at 2.6 Å", "note": "The lattice lengths are the unstrained crystal's, and the bare levels the strained film's.", "bare_work_function_eV": 3.83}, "fit": "12 cells of Mg(0001) on 1 of SrTa₄O₁₁(10-12), with [11-20] along [1-210], in 102.5 Å² and 220 atoms; the film is strained by +0.5% and −0.6% in the plane and +0.2% along its normal", "values": {"electron_barrier_eV": 0.35, "hole_barrier_eV": 4.56, "work_of_separation_J_per_m2": 1.18, "shortest_distance_across_A": 1.97, "interface_dipole_eV": -0.21}, "standard_errors": {}, "definitions": {"electron_barrier_eV": "The substrate's conduction edge less the Fermi level.", "hole_barrier_eV": "The Fermi level less the substrate's valence edge.", "work_of_separation_J_per_m2": "The energy to part the interface into two relaxed slabs, with the film still strained.", "shortest_distance_across_A": "The shortest distance between an atom of the substrate and one of the film.", "interface_dipole_eV": "How far joining raises the film's levels against the substrate's, from where a common vacuum level puts them."}, "search": ["the learned potential PET-MAD, with D3's dispersion, relaxed 32 placings of 2 pairs of endings, and has a work of separation of 1.32 J/m² for this one", "SrTa₄O₁₁ ends, before relaxing and in one cell of its face, in O, Ta₂O₂ at 1.2 Å, O₅ at 1.7 Å, SrTaO at 2.1 Å (the cut goes through a plane of Ta₂O₄, and leaves it partly filled, with O)", "Mg ends, before relaxing and in one cell of its face, in Mg, Mg at 2.6 Å"], "other_endings": ["in the same DFT with SrTa₄O₁₁ ending in Ta₂O₂, O₃ at 0.5 Å, O₃ at 0.6 Å, SrTaO at 1.0 Å, which ranks 0.10 J/m² behind: electron barrier 0.44 eV, hole barrier 4.47 eV, dipole +0.56 eV and work of separation 1.12 J/m², with a bare ionisation energy of 7.74 eV for SrTa₄O₁₁ and Mg–O nearest across (its joined cell's furthest atom, of Mg, moved 1.28 Å; less sure, for a rearranged joined cell and a rearranged bare slab)"], "bonding": "shortest distance across 1.97 Å (Mg–O, the film's atom first); contacts within 1.17 times their covalent radii and 0.7 Å of both atoms' shortest: Mg–O 12.7 per nm² at 1.97–2.37 Å, Mg–Ta 3.9 per nm² at 2.93–3.48 Å, Mg–Sr 2.0 per nm² at 3.46–3.87 Å", "structure": {"cell_A": [[6.243, 0.0, 0.0], [0.0, 16.414, 0.0], [0.0, 0.0, 48.0]], "symbols": "O O O Ta Ta O O O O O Sr Ta O O Ta Ta O O O O Sr Ta O O O O O O Ta Ta O O O O Ta Ta O O O O O O Sr Ta O O Ta Ta O O O O Sr Ta O O O O O O Ta Ta O O O O Ta Ta O O O O O O Sr Ta O O Ta Ta O O O O Sr Ta O O O O O O Ta Ta O O O O Ta Ta O O O O O O Sr Ta O O Ta Ta O O O O Sr Ta O O O O O O Ta Ta O O O O Ta Ta O O O O O O Sr Ta O O Ta Ta O O O O Sr Ta O O O O O Ta Ta O O O Mg Mg Mg Mg Mg Mg Mg Mg Mg Mg Mg Mg Mg Mg Mg Mg Mg Mg Mg Mg Mg Mg Mg Mg Mg Mg Mg Mg Mg Mg Mg Mg Mg Mg Mg Mg Mg Mg Mg Mg Mg Mg Mg Mg Mg Mg Mg Mg Mg Mg Mg Mg Mg Mg Mg Mg Mg Mg Mg Mg", "substrate_atoms": 160, "positions_from_the_learned_potential_A": [[3.86, 9.61, 7.36], [3.58, 1.84, 8.78], [0.73, 11.41, 8.75], [5.11, 0.99, 9.41], [3.95, 9.03, 8.98], [5.86, 8.65, 9.37], [2.08, 14.93, 9.2], [2.19, 9.12, 9.75], [0.61, 1.59, 8.91], [2.28, 4.04, 9.05], [0.06, 13.53, 9.47], [3.28, 5.36, 9.88], [3.61, 6.91, 8.99], [4.81, 15.63, 9.62], [2.05, 2.2, 10.04], [0.67, 10.24, 10.1], [5.13, 1.62, 11.08], [4.47, 10.56, 10.13], [5.01, 4.8, 10.36], [4.05, 13.36, 10.72], [0.16, 7.0, 10.97], [2.95, 14.91, 10.78], [0.85, 3.15, 11.34], [2.23, 11.29, 11.34], [2.45, 0.64, 10.98], [2.25, 5.79, 11.38], [6.16, 11.8, 11.35], [1.43, 14.08, 11.57], [4.11, 11.62, 11.71], [5.16, 3.45, 11.9], [0.55, 9.1, 11.89], [3.21, 3.25, 11.51], [0.02, 4.88, 12.72], [3.68, 15.15, 12.8], [2.0, 4.43, 12.93], [1.08, 12.6, 12.84], [4.6, 10.23, 13.03], [3.09, 12.45, 13.28], [5.16, 2.35, 13.42], [5.61, 7.31, 13.34], [5.48, 13.07, 13.38], [3.91, 4.75, 13.3], [3.11, 0.87, 13.62], [6.23, 9.3, 13.64], [0.96, 10.96, 13.85], [1.58, 2.97, 14.11], [5.36, 5.73, 14.35], [4.01, 13.94, 14.35], [1.58, 5.73, 14.35], [1.54, 13.94, 14.35], [1.58, 8.48, 14.6], [0.96, 0.5, 14.85], [3.12, 10.43, 15.03], [0.0, 2.22, 15.03], [3.89, 6.61, 15.36], [5.47, 14.81, 15.36], [5.63, 4.07, 15.36], [5.28, 9.19, 15.41], [3.12, 15.44, 15.43], [4.67, 1.2, 15.66], [1.12, 15.21, 15.81], [2.0, 7.0, 15.81], [3.74, 12.72, 15.86], [6.24, 6.59, 15.99], [3.12, 8.42, 16.78], [0.62, 2.3, 16.91], [5.13, 8.02, 16.97], [4.24, 16.22, 16.97], [1.54, 13.82, 17.12], [0.0, 15.99, 17.35], [2.16, 5.83, 17.37], [2.5, 10.95, 17.42], [2.35, 0.2, 17.42], [0.77, 8.41, 17.42], [6.24, 4.59, 17.74], [3.12, 12.8, 17.74], [4.08, 14.52, 17.92], [4.7, 6.54, 18.17], [2.23, 9.29, 18.42], [0.89, 1.08, 18.42], [4.7, 9.29, 18.42], [4.66, 1.08, 18.42], [4.7, 12.04, 18.67], [4.08, 4.06, 18.92], [0.0, 13.99, 19.1], [3.12, 5.78, 19.1], [0.77, 10.17, 19.42], [2.35, 1.96, 19.42], [2.5, 7.63, 19.42], [2.16, 12.75, 19.47], [6.24, 2.59, 19.5], [1.54, 4.76, 19.73], [4.24, 2.36, 19.88], [5.13, 10.57, 19.88], [0.62, 16.28, 19.93], [3.12, 10.16, 20.06], [0.0, 11.99, 20.85], [3.74, 5.86, 20.98], [2.0, 11.58, 21.03], [1.12, 3.37, 21.03], [4.67, 0.97, 21.18], [3.12, 3.14, 21.41], [5.28, 9.39, 21.44], [5.47, 3.77, 21.49], [3.89, 11.97, 21.49], [5.63, 14.51, 21.48], [3.12, 8.15, 21.81], [6.24, 16.36, 21.81], [0.96, 1.67, 21.99], [1.58, 10.1, 22.24], [5.36, 12.85, 22.49], [4.01, 4.65, 22.49], [1.58, 12.85, 22.49], [1.54, 4.65, 22.49], [1.58, 15.61, 22.74], [0.96, 7.63, 22.99], [3.13, 1.2, 23.15], [6.24, 9.35, 23.12], [3.9, 13.7, 23.57], [5.47, 5.53, 23.48], [5.63, 11.2, 23.5], [5.29, 16.36, 23.58], [3.11, 6.19, 23.6], [4.66, 8.37, 23.85], [1.07, 5.92, 23.88], [2.0, 14.15, 23.91], [3.72, 3.46, 24.02], [0.02, 13.71, 24.15], [3.14, 15.52, 24.94], [0.63, 9.45, 25.05], [5.17, 15.15, 25.04], [4.18, 6.99, 25.13], [1.54, 4.56, 25.25], [0.02, 6.75, 25.49], [2.06, 13.01, 25.66], [2.67, 1.67, 25.63], [2.42, 7.47, 25.72], [0.8, 15.58, 25.56], [6.23, 11.69, 25.8], [3.08, 3.63, 25.95], [4.11, 5.28, 26.09], [4.85, 13.66, 26.45], [2.29, 0.04, 26.56], [0.79, 8.3, 26.6], [4.7, 16.28, 26.58], [4.78, 8.2, 26.65], [4.83, 2.91, 26.94], [3.85, 11.2, 26.66], [0.08, 4.88, 27.22], [3.24, 13.05, 27.13], [0.79, 0.94, 27.51], [2.29, 9.1, 27.74], [2.6, 14.81, 27.69], [2.16, 3.55, 27.59], [6.18, 9.92, 27.61], [4.17, 9.7, 27.78], [5.18, 1.3, 27.76], [0.65, 7.13, 28.23], [3.24, 0.84, 28.29], [4.18, 8.51, 29.41], [5.55, 13.03, 40.64], [0.86, 13.96, 38.02], [5.55, 13.03, 35.42], [0.86, 13.97, 32.82], [5.2, 12.69, 29.95], [0.86, 15.77, 40.64], [2.43, 0.28, 38.02], [0.86, 15.77, 35.42], [2.33, 0.34, 32.4], [0.14, 15.54, 30.31], [2.42, 13.03, 40.64], [3.99, 13.96, 38.02], [2.42, 13.03, 35.42], [3.99, 14.01, 32.57], [2.14, 12.86, 30.2], [3.99, 15.77, 40.64], [5.55, 0.28, 38.02], [3.98, 15.77, 35.42], [5.45, 0.28, 32.98], [3.41, 15.58, 29.48], [5.55, 2.09, 40.64], [0.86, 3.01, 38.02], [5.55, 2.09, 35.42], [0.82, 2.99, 32.98], [5.47, 2.0, 30.59], [0.86, 4.83, 40.64], [2.43, 5.75, 38.02], [0.86, 4.83, 35.42], [2.47, 5.84, 32.8], [0.91, 4.65, 30.58], [2.42, 2.09, 40.64], [3.99, 3.01, 38.02], [2.42, 2.09, 35.42], [3.9, 3.06, 32.87], [1.93, 2.17, 28.99], [3.99, 4.83, 40.64], [5.55, 5.75, 38.02], [3.98, 4.83, 35.42], [5.58, 5.81, 32.83], [3.98, 4.66, 30.24], [5.55, 7.56, 40.64], [0.86, 8.48, 38.02], [5.55, 7.56, 35.42], [1.0, 8.58, 32.22], [5.63, 7.25, 29.82], [0.86, 10.3, 40.64], [2.43, 11.22, 38.02], [0.86, 10.3, 35.42], [2.48, 11.26, 32.88], [1.11, 10.41, 29.13], [2.42, 7.56, 40.64], [3.99, 8.48, 38.02], [2.42, 7.56, 35.42], [4.08, 8.45, 33.05], [2.4, 7.48, 29.29], [3.99, 10.3, 40.64], [5.55, 11.22, 38.02], [3.98, 10.3, 35.42], [5.64, 11.25, 32.8], [3.99, 10.03, 30.69]], "relaxed_positions_A": [[3.86, 9.61, 7.36], [3.58, 1.84, 8.78], [0.73, 11.41, 8.75], [5.11, 0.99, 9.41], [3.95, 9.03, 8.98], [5.86, 8.65, 9.37], [2.08, 14.93, 9.2], [2.19, 9.12, 9.75], [0.61, 1.59, 8.91], [2.28, 4.04, 9.05], [0.06, 13.53, 9.47], [3.28, 5.36, 9.88], [3.61, 6.91, 8.99], [4.81, 15.63, 9.62], [2.05, 2.2, 10.04], [0.67, 10.24, 10.1], [5.13, 1.62, 11.08], [4.47, 10.56, 10.13], [5.01, 4.8, 10.36], [4.05, 13.36, 10.72], [0.16, 7.0, 10.97], [2.95, 14.91, 10.78], [0.85, 3.15, 11.34], [2.23, 11.29, 11.34], [2.45, 0.64, 10.98], [2.25, 5.79, 11.38], [6.16, 11.8, 11.35], [1.43, 14.08, 11.57], [4.11, 11.62, 11.71], [5.16, 3.45, 11.9], [0.55, 9.1, 11.89], [3.21, 3.25, 11.51], [0.02, 4.88, 12.72], [3.68, 15.15, 12.8], [2.0, 4.43, 12.93], [1.08, 12.6, 12.84], [4.6, 10.23, 13.03], [3.09, 12.45, 13.28], [5.16, 2.35, 13.42], [5.61, 7.31, 13.34], [5.48, 13.07, 13.38], [3.91, 4.75, 13.3], [3.11, 0.87, 13.62], [6.23, 9.3, 13.64], [0.96, 10.96, 13.85], [1.58, 2.97, 14.11], [5.36, 5.73, 14.35], [4.01, 13.94, 14.35], [1.58, 5.73, 14.35], [1.54, 13.94, 14.35], [1.58, 8.48, 14.6], [0.96, 0.5, 14.85], [3.12, 10.43, 15.03], [0.0, 2.22, 15.03], [3.89, 6.61, 15.36], [5.47, 14.81, 15.36], [5.63, 4.07, 15.36], [5.28, 9.19, 15.41], [3.12, 15.44, 15.43], [4.67, 1.2, 15.66], [1.12, 15.21, 15.81], [2.0, 7.0, 15.81], [3.74, 12.72, 15.86], [6.24, 6.59, 15.99], [3.12, 8.42, 16.78], [0.62, 2.3, 16.91], [5.13, 8.02, 16.97], [4.24, 16.22, 16.97], [1.54, 13.82, 17.12], [0.0, 15.99, 17.35], [2.16, 5.83, 17.37], [2.5, 10.95, 17.42], [2.35, 0.2, 17.42], [0.77, 8.41, 17.42], [6.24, 4.59, 17.74], [3.12, 12.8, 17.74], [4.08, 14.52, 17.92], [4.7, 6.54, 18.17], [2.23, 9.29, 18.42], [0.89, 1.08, 18.42], [4.7, 9.29, 18.42], [4.66, 1.08, 18.42], [4.7, 12.04, 18.67], [4.08, 4.06, 18.92], [0.0, 13.99, 19.1], [3.12, 5.78, 19.1], [0.77, 10.17, 19.42], [2.35, 1.96, 19.42], [2.5, 7.63, 19.42], [2.16, 12.75, 19.47], [6.24, 2.59, 19.5], [1.54, 4.76, 19.73], [4.24, 2.36, 19.88], [5.13, 10.57, 19.88], [0.62, 16.28, 19.93], [3.12, 10.16, 20.06], [0.0, 11.99, 20.85], [3.74, 5.86, 20.98], [2.0, 11.58, 21.03], [1.12, 3.37, 21.03], [4.67, 0.97, 21.18], [3.12, 3.14, 21.41], [5.28, 9.39, 21.44], [5.47, 3.77, 21.49], [3.89, 11.97, 21.49], [5.63, 14.51, 21.48], [3.12, 8.15, 21.81], [6.24, 16.36, 21.81], [0.96, 1.67, 21.99], [1.58, 10.1, 22.24], [5.36, 12.85, 22.49], [4.01, 4.65, 22.49], [1.58, 12.85, 22.49], [1.54, 4.65, 22.49], [1.58, 15.61, 22.74], [0.96, 7.63, 22.98], [3.13, 1.18, 23.16], [6.24, 9.35, 23.16], [3.91, 13.7, 23.57], [5.48, 5.54, 23.47], [5.63, 11.21, 23.49], [5.29, 16.33, 23.54], [3.11, 6.18, 23.55], [4.66, 8.35, 23.82], [1.09, 5.93, 23.91], [1.99, 14.15, 23.97], [3.73, 3.48, 23.99], [0.02, 13.69, 24.14], [3.15, 15.54, 24.91], [0.61, 9.45, 25.03], [5.15, 15.12, 25.04], [4.18, 6.95, 25.09], [1.55, 4.56, 25.23], [-0.0, 6.72, 25.47], [2.09, 13.06, 25.67], [2.67, 1.68, 25.59], [2.35, 7.39, 25.62], [0.81, 15.56, 25.51], [6.28, 11.72, 25.83], [3.09, 3.59, 25.95], [4.11, 5.27, 26.07], [4.87, 13.69, 26.44], [2.29, 0.03, 26.53], [0.75, 8.26, 26.58], [4.71, 16.31, 26.53], [4.74, 8.14, 26.61], [4.83, 2.89, 26.89], [3.84, 11.2, 26.58], [0.07, 4.85, 27.21], [3.28, 13.01, 27.21], [0.8, 0.94, 27.47], [2.26, 9.08, 27.6], [2.63, 14.85, 27.61], [2.17, 3.54, 27.57], [6.13, 9.87, 27.59], [4.11, 9.69, 27.67], [5.18, 1.28, 27.76], [0.63, 7.12, 28.18], [3.24, 0.86, 28.26], [4.13, 8.52, 29.33], [5.52, 13.1, 40.64], [0.84, 14.02, 38.02], [5.52, 13.1, 35.42], [0.82, 14.01, 32.79], [5.2, 12.8, 29.88], [0.84, 15.83, 40.64], [2.4, 0.34, 38.02], [0.84, 15.83, 35.42], [2.31, 0.37, 32.33], [0.18, 15.61, 30.25], [2.4, 13.1, 40.64], [3.96, 14.02, 38.02], [2.4, 13.1, 35.42], [3.96, 14.05, 32.57], [2.14, 12.84, 30.12], [3.96, 15.83, 40.64], [5.52, 0.34, 38.02], [3.96, 15.83, 35.42], [5.44, 0.29, 32.97], [3.44, 15.55, 29.42], [5.52, 2.15, 40.64], [0.84, 3.07, 38.02], [5.52, 2.15, 35.42], [0.81, 3.03, 32.97], [5.46, 2.05, 30.58], [0.84, 4.89, 40.64], [2.4, 5.81, 38.02], [0.84, 4.89, 35.42], [2.44, 5.92, 32.81], [0.89, 4.69, 30.57], [2.4, 2.15, 40.64], [3.96, 3.07, 38.02], [2.4, 2.15, 35.42], [3.88, 3.11, 32.86], [1.92, 2.16, 28.97], [3.96, 4.89, 40.64], [5.52, 5.81, 38.02], [3.96, 4.89, 35.42], [5.55, 5.88, 32.81], [3.95, 4.74, 30.27], [5.52, 7.62, 40.64], [0.84, 8.55, 38.02], [5.52, 7.63, 35.42], [0.99, 8.67, 32.12], [5.63, 7.32, 29.8], [0.84, 10.36, 40.64], [2.4, 11.28, 38.02], [0.84, 10.36, 35.42], [2.46, 11.31, 32.86], [1.0, 10.33, 29.17], [2.4, 7.62, 40.64], [3.96, 8.55, 38.02], [2.4, 7.63, 35.42], [4.07, 8.54, 33.0], [2.38, 7.46, 29.31], [3.96, 10.36, 40.64], [5.52, 11.28, 38.02], [3.96, 10.36, 35.42], [5.61, 11.3, 32.75], [3.92, 10.09, 30.56]], "largest_force_eV_per_A": 0.063}, "notes_on_the_results": {"warnings": ["The slab of SrTa₄O₁₁ carries a field, by which its levels are put 0.31 eV lower at the interface than in its middle. The values are less sure for that.", "SrTa₄O₁₁'s bare levels, and so the dipole, are those of its partly filled plane, and may be far from a real surface's. So may the line-up, where the crystals hardly bond.", "The joined cell has rearranged, moving an atom of Mg in Mg by 1.3 Å, and another search could end elsewhere."]}, "run_times": ["structure search with the learned potential PET-MAD and D3 (220 atoms): 823 s on 16 vCPUs (AMD EPYC).", "r²SCAN+rVV10 potentials and edges of a bulk crystal in our DFT code (32 atoms): 9 s on 16 vCPUs (AMD EPYC).", "HSE06 band edges of a bulk crystal in our DFT code (32 atoms): 24 s on 60 vCPUs (AMD EPYC).", "r²SCAN+rVV10 relaxation of a slab in our DFT code, 5 runs (60 to 220 atoms): 36 to 1,894 s each on 16 vCPUs (AMD EPYC, Intel Xeon).", "r²SCAN+rVV10 single point of a slab in our DFT code, 5 runs (60 to 220 atoms): 61 to 633 s each on 16 vCPUs (Intel Xeon)."]}